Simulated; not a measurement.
{"series": "Adsorption of the compounds MCl3 on amorphous Al₂O₃ with 7.2 OH per nm², beyond DFT", "what_changes": "the central atom M", "about": "These values are gathered from the members' own records, and the series may have further members that aren't given here. A pair of members is compared in the methods that have both. The methods disagree on it if two put it in opposite orders, each by more than any stated margin, and it's otherwise too close to tell if one is within that margin. Signs are counted likewise. A percentage is null where the mean size is within the margin. Agreement between methods doesn't show that they're right.", "quantities": [{"quantity": "adsorption energy, in eV", "methods_and_checks": ["Plane-wave PAW DFT, with one adsorbate in a periodic slab's cell. A learned potential proposed the poses, r²SCAN+rVV10 relaxed the best, and the other functionals took its lowest structure, which they relaxed again on metals and left as it was elsewhere, so another form may be lower in them. Each value is for the lowest structure found in which the adsorbate stays whole, counted from the clean slab and the free adsorbate, and is negative for binding. A member that reacted in every start, or in effect in its lowest structure, is missing. Reactions weren't searched for and no barrier was calculated, so a member with no remark on a lower product may be only metastable too. Members can also differ in their cell, as each one's coverage shows, and unlike surfaces in their slab's thickness and in how fully they're ended. The methods beyond DFT are single points on r²SCAN+rVV10's structures. The RPA takes the whole slab and PBEsol's orbitals, and rSE adds renormalised single excitations. A CCSD(T)-corrected value is RPA+rSE's on the slab, or failing that r²SCAN+rVV10's, plus CCSD(T)'s difference from it on a capped cluster."], "members": [{"member": "BCl3", "note": "0.9 per nm²; B bonded to the surface's O at 1.49 Å, hydrogen-bonded, with 1 O–H bond of the slab opened, reaching below the outermost atoms; counted from a metastable form of the clean slab; in r²SCAN+rVV10 its class is unchecked against measurements; in RPA+rSE its class is unchecked against measurements", "RPA+rSE": -1.75, "RPA": -1.64, "r²SCAN+rVV10": -1.87, "rev-vdW-DF2": -1.59, "RPBE-D3": -1.48, "HSE06-D3": -1.97, "ωB97M-V": -1.99}, {"member": "AlCl3", "note": "0.9 per nm²; Al bonded to the surface's O at 1.80 Å, hydrogen-bonded, with 1 O–H bond of the slab opened, reaching below the outermost atoms; counted from a metastable form of the clean slab; counted from the monomer, though its vapour can be largely dimers; in r²SCAN+rVV10 its class is unchecked against measurements; in RPA+rSE its class is unchecked against measurements", "RPA+rSE": -2.63, "RPA": -2.51, "r²SCAN+rVV10": -2.77, "rev-vdW-DF2": -2.41, "RPBE-D3": -2.32, "HSE06-D3": -2.86, "ωB97M-V": -2.8}], "agreement": {"margin": 0.05, "all methods": {"on_each_member's_sign": {"agree": 2, "disagree": 0}, "on_each_pair's_order": {"agree": 1, "disagree": 0}}, "RPA against RPA+rSE": {"on_each_member's_sign": {"agree": 2, "disagree": 0}, "on_each_pair's_order": {"agree": 1, "disagree": 0}, "mean_difference": 0.115, "mean_absolute_difference_as_percent_of_the_mean_size": 5.3, "mean_absolute_difference_in_changes_between_members_as_percent_of_their_mean_size": 1.1}, "r²SCAN+rVV10 against RPA+rSE": {"on_each_member's_sign": {"agree": 2, "disagree": 0}, "on_each_pair's_order": {"agree": 1, "disagree": 0}, "mean_difference": -0.13, "mean_absolute_difference_as_percent_of_the_mean_size": 5.9, "mean_absolute_difference_in_changes_between_members_as_percent_of_their_mean_size": 2.3}, "rev-vdW-DF2 against RPA+rSE": {"on_each_member's_sign": {"agree": 2, "disagree": 0}, "on_each_pair's_order": {"agree": 1, "disagree": 0}, "mean_difference": 0.19, "mean_absolute_difference_as_percent_of_the_mean_size": 8.7, "mean_absolute_difference_in_changes_between_members_as_percent_of_their_mean_size": 6.8}, "RPBE-D3 against RPA+rSE": {"on_each_member's_sign": {"agree": 2, "disagree": 0}, "on_each_pair's_order": {"agree": 1, "disagree": 0}, "mean_difference": 0.29, "mean_absolute_difference_as_percent_of_the_mean_size": 13.2, "mean_absolute_difference_in_changes_between_members_as_percent_of_their_mean_size": 4.5}, "HSE06-D3 against RPA+rSE": {"on_each_member's_sign": {"agree": 2, "disagree": 0}, "on_each_pair's_order": {"agree": 1, "disagree": 0}, "mean_difference": -0.225, "mean_absolute_difference_as_percent_of_the_mean_size": 10.3, "mean_absolute_difference_in_changes_between_members_as_percent_of_their_mean_size": 1.1}, "ωB97M-V against RPA+rSE": {"on_each_member's_sign": {"agree": 2, "disagree": 0}, "on_each_pair's_order": {"agree": 1, "disagree": 0}, "mean_difference": -0.205, "mean_absolute_difference_as_percent_of_the_mean_size": 9.4, "mean_absolute_difference_in_changes_between_members_as_percent_of_their_mean_size": 8.0}}}]}